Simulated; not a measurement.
{"series": "Reactions of Si(CH3)4 in the gas: insertion at Si–CH3", "what_changes": "the other molecule", "about": "These values are gathered from the members' own records, and the series may have further members that aren't given here. A pair of members is compared in the methods that have both. The methods disagree on it if two put it in opposite orders, each by more than any stated margin, and it's otherwise too close to tell if one is within that margin. Signs are counted likewise. A percentage is null where the mean size is within the margin. Agreement between methods doesn't show that they're right.", "quantities": [{"quantity": "the reaction's enthalpy at 298 K, in kJ/mol", "methods_and_checks": ["Single points in def2-TZVPD in PySCF, on ωB97X-D3(BJ) structures (or in a few cases ωB97X-V's) that the learned potential OrbMol-v2 proposed, with harmonic thermal terms. Each is one reaction of free molecules in the gas, which was listed by rule, and the pair may react faster in another way. Against measurements on small molecules, ωB97M-V missed three of our five marks. Its reaction enthalpies are off by 7 kJ/mol on average (8%) in 27 cases with no transition metal, which passed, and by 20 (24%) in 14 with one, which missed. Its 16 rates of abstraction are off threefold on average, which passed. Its 12 other rates are off twentyfold, and their changes between like cases by 106%, which missed. The worst are its only two of transition metals: Ti(NMe2)4 with NH3 is ten million times too slow, for no known reason, and Fe(CO)4 with H2, which changes spin, 20,000 times too fast. Its 20 activation energies are off by 7 kJ/mol (42%), which missed. In that order CCSD(T), which lacks that Ti case, is off by 6%, 16%, elevenfold, eightfold and 21%. Four more cases have no calculated rate. Nearly all the rates are of silanes and germanes, and none is of Mo, W, Ru, Rh or Ir, nor of an exchange between centres, a silylation, an addition to an oxo or a transfer of O."], "members": [{"member": "Si(CH3)4 + GeH2 → CH3GeH2Si(CH3)2CH3", "note": "Its own record has doubts.", "ωB97M-V": -142.5, "PW6B95-D3(BJ)": -149.4, "PBE0-D3(BJ)": -167.3, "r²SCAN-D4": -167.9}, {"member": "Si(CH3)4 + SiCl2 → CH3Si(CH3)2SiCl2CH3", "note": "Its own record has doubts.", "ωB97M-V": -142.4, "PW6B95-D3(BJ)": -152.6, "PBE0-D3(BJ)": -171.4, "r²SCAN-D4": -167.9}, {"member": "Si(CH3)4 + SiF2 → CH3Si(CH3)2SiF2CH3", "note": "Its own record has doubts.", "ωB97M-V": -117.5, "PW6B95-D3(BJ)": -133.7, "PBE0-D3(BJ)": -150.6, "r²SCAN-D4": -152.7}, {"member": "Si(CH3)4 + SiH2 → CH3SiH2Si(CH3)2CH3", "note": "Its own record has doubts.", "ωB97M-V": -205.2, "PW6B95-D3(BJ)": -221.4, "PBE0-D3(BJ)": -236.1, "r²SCAN-D4": -237.5}, {"member": "Si(CH3)4 + SiHCl → CH3SiHClSi(CH3)2CH3", "note": "Its own record has doubts.", "ωB97M-V": -178.3, "PW6B95-D3(BJ)": -191.0, "PBE0-D3(BJ)": -207.9, "r²SCAN-D4": -207.1}], "agreement": {"margin": 4.0, "all methods": {"on_each_member's_sign": {"agree": 5, "disagree": 0}, "on_each_pair's_order": {"agree": 9, "disagree": 0, "too_close_to_tell": 1}}, "PW6B95-D3(BJ) against ωB97M-V": {"on_each_member's_sign": {"agree": 5, "disagree": 0}, "on_each_pair's_order": {"agree": 9, "disagree": 0, "too_close_to_tell": 1}, "mean_difference": -12.4, "mean_absolute_difference_as_percent_of_the_mean_size": 7.9, "mean_absolute_difference_in_changes_between_members_as_percent_of_their_mean_size": 11.6}, "PBE0-D3(BJ) against ωB97M-V": {"on_each_member's_sign": {"agree": 5, "disagree": 0}, "on_each_pair's_order": {"agree": 9, "disagree": 0, "too_close_to_tell": 1}, "mean_difference": -29.5, "mean_absolute_difference_as_percent_of_the_mean_size": 18.8, "mean_absolute_difference_in_changes_between_members_as_percent_of_their_mean_size": 8.8}, "r²SCAN-D4 against ωB97M-V": {"on_each_member's_sign": {"agree": 5, "disagree": 0}, "on_each_pair's_order": {"agree": 9, "disagree": 0, "too_close_to_tell": 1}, "mean_difference": -29.4, "mean_absolute_difference_as_percent_of_the_mean_size": 18.7, "mean_absolute_difference_in_changes_between_members_as_percent_of_their_mean_size": 12.5}}}, {"quantity": "the enthalpy of the fastest path's highest saddle over the free reactants at 298 K, in kJ/mol", "methods_and_checks": ["Single points in def2-TZVPD in PySCF, on ωB97X-D3(BJ) structures (or in a few cases ωB97X-V's) that the learned potential OrbMol-v2 proposed, with harmonic thermal terms. Each is one reaction of free molecules in the gas, which was listed by rule, and the pair may react faster in another way. Against measurements on small molecules, ωB97M-V missed three of our five marks. Its reaction enthalpies are off by 7 kJ/mol on average (8%) in 27 cases with no transition metal, which passed, and by 20 (24%) in 14 with one, which missed. Its 16 rates of abstraction are off threefold on average, which passed. Its 12 other rates are off twentyfold, and their changes between like cases by 106%, which missed. The worst are its only two of transition metals: Ti(NMe2)4 with NH3 is ten million times too slow, for no known reason, and Fe(CO)4 with H2, which changes spin, 20,000 times too fast. Its 20 activation energies are off by 7 kJ/mol (42%), which missed. In that order CCSD(T), which lacks that Ti case, is off by 6%, 16%, elevenfold, eightfold and 21%. Four more cases have no calculated rate. Nearly all the rates are of silanes and germanes, and none is of Mo, W, Ru, Rh or Ir, nor of an exchange between centres, a silylation, an addition to an oxo or a transfer of O."], "members": [{"member": "Si(CH3)4 + GeH2 → CH3GeH2Si(CH3)2CH3", "note": "Its own record has doubts.", "ωB97M-V": 71.4, "PW6B95-D3(BJ)": 59.5, "PBE0-D3(BJ)": 49.0, "r²SCAN-D4": 42.8}, {"member": "Si(CH3)4 + SiCl2 → CH3Si(CH3)2SiCl2CH3", "note": "Its own record has doubts.", "ωB97M-V": 110.3, "PW6B95-D3(BJ)": 96.2, "PBE0-D3(BJ)": 84.7, "r²SCAN-D4": 84.8}, {"member": "Si(CH3)4 + SiF2 → CH3Si(CH3)2SiF2CH3", "note": "Its own record has doubts.", "ωB97M-V": 141.5, "PW6B95-D3(BJ)": 123.3, "PBE0-D3(BJ)": 112.8, "r²SCAN-D4": 106.1}, {"member": "Si(CH3)4 + SiH2 → CH3SiH2Si(CH3)2CH3", "note": "Its own record has doubts.", "ωB97M-V": 43.4, "PW6B95-D3(BJ)": 25.8, "PBE0-D3(BJ)": 16.6, "r²SCAN-D4": 13.3}, {"member": "Si(CH3)4 + SiHCl → CH3SiHClSi(CH3)2CH3", "note": "Its own record has doubts.", "ωB97M-V": 70.8, "PW6B95-D3(BJ)": 55.4, "PBE0-D3(BJ)": 44.8, "r²SCAN-D4": 42.8}], "agreement": {"margin": 4.0, "all methods": {"on_each_member's_sign": {"agree": 5, "disagree": 0}, "on_each_pair's_order": {"agree": 9, "disagree": 0, "too_close_to_tell": 1}}, "PW6B95-D3(BJ) against ωB97M-V": {"on_each_member's_sign": {"agree": 5, "disagree": 0}, "on_each_pair's_order": {"agree": 9, "disagree": 0, "too_close_to_tell": 1}, "mean_difference": -15.4, "mean_absolute_difference_as_percent_of_the_mean_size": 17.6, "mean_absolute_difference_in_changes_between_members_as_percent_of_their_mean_size": 6.8}, "PBE0-D3(BJ) against ωB97M-V": {"on_each_member's_sign": {"agree": 5, "disagree": 0}, "on_each_pair's_order": {"agree": 9, "disagree": 0, "too_close_to_tell": 1}, "mean_difference": -25.9, "mean_absolute_difference_as_percent_of_the_mean_size": 29.6, "mean_absolute_difference_in_changes_between_members_as_percent_of_their_mean_size": 5.9}, "r²SCAN-D4 against ωB97M-V": {"on_each_member's_sign": {"agree": 5, "disagree": 0}, "on_each_pair's_order": {"agree": 9, "disagree": 0, "too_close_to_tell": 1}, "mean_difference": -29.5, "mean_absolute_difference_as_percent_of_the_mean_size": 33.7, "mean_absolute_difference_in_changes_between_members_as_percent_of_their_mean_size": 9.3}}}]}